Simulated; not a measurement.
{"material": "Pnma SrSnO₃(010) on Pm-3m CsPbCl₃(100)", "family": "junctions of semiconductors and insulators", "design": {"substrate": "CsPbCl3", "film": "SrSnO3", "fit": 1}, "method": "One abrupt interface between two stoichiometric slabs in vacuum, at 0 K, with the film strained to the substrate. Indices are on the axes of each space group's standard setting. Each crystal was relaxed beforehand in r²SCAN+rVV10 in VASP. The learned potential PET-MAD ranked its faces and endings, and with D3 chose the arrangement, and but for magnetic metals and some other magnets set the film's thinning and inner displacements and each slab's far face, which DFT holds as they are. r²SCAN+rVV10 in our DFT code (PAW, 480 eV, dipole correction) relaxed up to 6 Å on each side of the interface, and the same atoms of each slab alone, for up to three pairs of endings. The values are those of the pair with the highest work of separation less the cost of its two cuts, which is the potential's less what the bare slabs gain in DFT. Band edges are those of the unstrained bulk crystals in HSE06, plus any spin–orbit shift, lined up by the atoms' potentials in each slab's middle, and followed to the interface along any field there. The spin–orbit shifts of CsPbCl₃ are HSE06's own, on that build. They're how far the whole zone's edges move, against the mean potential, when the coupling is turned on. The spin–orbit shifts of SrSnO₃ are from r²SCAN in VASP.", "check_against_measurements": {"summary": "The valence offsets were compared with published measurements on 103 pairs, whatever face was measured, and the conduction offsets on 40, many of them derived from measured gaps. They were 0.91 and 0.93 eV off (root mean square). Half of the valence offsets were within 0.38 eV, but 19 missed by over 1 eV, and the worst by 3.9 eV. Sorted afterwards, those with a face that is said to be made neutral by a partly filled plane, or with a warning of a field, did no better than predicting no change, and those with a gap of over 6 eV were about 1.2 eV off. The work and the dipole are unchecked. About a fifth of the library was added after this comparison: most of its magnets, ordered alloys and semimetals, every crystal of over 24 atoms, and those with Pr, Nd or a noble gas.", "properties": {"valence offset": {"bar": "missed, with a mean error in a change of 0.92 eV, against a bar of 0.35 and 1.76 for predicting no change", "least_change_taken_as_resolved": "0.95 eV"}, "conduction offset": {"bar": "missed, with a mean error in a change of 0.70 eV, against a bar of 0.35 and 1.42 for predicting no change", "least_change_taken_as_resolved": "0.95 eV"}}}, "warnings": ["Nothing tests how far the two crystals would react in time, or whether this interface could be grown. Other faces, endings or oxygen contents can give very different values."], "caution": "Some of these results are doubtful; see the notes after them.", "substrate": {"formula": "CsPbCl3", "space_group": "Pm-3m", "lattice_lengths_A": [5.625, 5.625, 5.625], "face": "(100)", "cells_in_the_ending": 1, "outer_planes_before_relaxing": "PbCl₂, CsCl at 2.8 Å", "on_the_relaxed_bare_face": "each element's outermost atom lies at a depth of 0.0 Å for Pb, 0.4 Å for Cl and 2.7 Å for Cs", "hse06_gap_eV": 1.34, "r2scan_rvv10_gap_without_spin_orbit_coupling_eV": 2.31, "spin_orbit_coupling_included": true, "bare_ionisation_energy_eV": 4.91, "bare_electron_affinity_eV": 3.57}, "film": {"formula": "SrSnO3", "space_group": "Pnma", "lattice_lengths_A": [5.719, 8.081, 5.718], "face": "(010)", "cells_in_the_ending": 1, "outer_planes_before_relaxing": "Sn₂O₂, O₂ at 0.6 Å, Sr₂O₂ at 2.3 Å", "on_the_relaxed_bare_face": "each element's outermost atom lies at a depth of 0.0 Å for O, 0.3 Å for Sn and 2.2 Å for Sr", "note": "The lattice lengths are the unstrained crystal's, and the bare levels the strained film's.", "hse06_gap_eV": 3.57, "r2scan_rvv10_gap_without_spin_orbit_coupling_eV": 2.65, "spin_orbit_coupling_included": true, "bare_ionisation_energy_eV": 7.1, "bare_electron_affinity_eV": 3.53}, "fit": "1 cell of SrSnO₃(010) on 1 of CsPbCl₃(100), with [100] along [010], in 31.6 Å² and 70 atoms; the film is strained by −1.6% and −1.6% in the plane and +1.4% along its normal", "values": {"valence_offset_eV": -2.49, "conduction_offset_eV": -0.26, "work_of_separation_J_per_m2": 1.17, "shortest_distance_across_A": 2.46, "interface_dipole_eV": -0.3, "alignment": "staggered (type II), with the lower conduction edge in SrSnO₃ and the higher valence edge in CsPbCl₃"}, "standard_errors": {}, "definitions": {"valence_offset_eV": "The film's valence edge less the substrate's.", "conduction_offset_eV": "The film's conduction edge less the substrate's.", "work_of_separation_J_per_m2": "The energy to part the interface into two relaxed slabs, with the film still strained.", "shortest_distance_across_A": "The shortest distance between an atom of the substrate and one of the film.", "interface_dipole_eV": "How far joining raises the film's levels against the substrate's, from where a common vacuum level puts them."}, "search": ["the learned potential PET-MAD, with D3's dispersion, relaxed 32 placings of 4 pairs of endings, and has a work of separation of 1.12 J/m² for this one", "CsPbCl₃ ends, before relaxing and in one cell of its face, in PbCl₂, CsCl at 2.8 Å", "SrSnO₃ ends, before relaxing and in one cell of its face, in Sn₂O₂, O₂ at 0.6 Å, Sr₂O₂ at 2.3 Å"], "other_endings": ["in the same DFT with SrSnO₃ ending in Sr₂O₂, Sn₂O₂ at 1.9 Å, O₂ at 2.3 Å, which ranks 0.37 J/m² behind: valence offset −2.13 eV, conduction offset +0.10 eV, dipole −1.85 eV and work of separation 0.81 J/m², with a bare ionisation energy of 5.19 eV for SrSnO₃ and O–Pb nearest across (its joined cell's furthest atom, of Cl, moved 0.31 Å; less sure, for a field in a slab)", "in the same DFT with CsPbCl₃ ending in CsCl, PbCl₂ at 2.8 Å, which ranks 0.60 J/m² behind: valence offset −1.20 eV, conduction offset +1.03 eV, dipole +1.34 eV and work of separation 0.57 J/m², with a bare ionisation energy of 4.56 eV for CsPbCl₃ and Sn–Cl nearest across (its joined cell's furthest atom, of Cl, moved 0.73 Å; less sure, for a field in a slab)"], "bonding": "shortest distance across 2.46 Å (O–Pb, the film's atom first); contacts within 1.17 times their covalent radii and 0.7 Å of both atoms' shortest: O–Pb 3.2 per nm² at 2.46 Å, Sn–Cl 6.3 per nm² at 2.60–2.62 Å", "structure": {"cell_A": [[5.625, 0.0, 0.0], [0.0, 5.625, 0.0], [0.0, 0.0, 53.76]], "symbols": "Cs Cl Pb Cl Cl Cs Cl Pb Cl Cl Cs Cl Pb Cl Cl Cs Cl Pb Cl Cl Sr Sr O O O O Sn Sn O O Sr Sr O O O O Sn Sn O O Sr Sr O O O O Sn Sn O O Sr Sr O O O O Sn Sn O O Sr Sr O O O O Sn Sn O O", "substrate_atoms": 20, "positions_from_the_learned_potential_A": [[5.62, 5.62, 7.24], [2.78, 2.8, 6.7], [2.8, 2.81, 9.47], [5.62, 2.8, 9.61], [2.79, 0.0, 9.6], [0.0, 0.0, 12.4], [2.81, 2.81, 12.4], [2.81, 2.81, 15.21], [0.0, 2.81, 15.21], [2.81, 0.0, 15.21], [0.0, 0.0, 18.02], [2.81, 2.81, 18.02], [2.81, 2.81, 20.83], [0.0, 2.81, 20.83], [2.81, 0.0, 20.83], [5.6, 5.55, 23.54], [2.88, 2.9, 23.6], [2.93, 2.94, 26.64], [0.1, 2.52, 26.05], [2.67, 0.07, 26.02], [2.64, 2.85, 46.92], [5.46, 5.53, 46.91], [0.07, 3.02, 47.06], [2.87, 5.35, 47.06], [3.92, 1.67, 45.21], [1.11, 1.09, 45.2], [5.61, 2.77, 45.02], [2.8, 5.6, 45.02], [1.67, 3.91, 44.77], [4.48, 4.47, 44.77], [2.97, 2.81, 42.94], [0.15, 5.57, 42.94], [5.55, 2.45, 42.96], [2.75, 0.3, 42.96], [4.43, 4.41, 41.19], [1.61, 3.97, 41.2], [2.8, 5.6, 40.92], [5.62, 2.78, 40.92], [1.18, 1.16, 40.64], [4.0, 1.59, 40.63], [2.65, 2.75, 38.87], [5.46, 0.01, 38.87], [0.06, 3.14, 38.87], [2.85, 5.24, 38.87], [4.0, 1.59, 37.1], [1.18, 1.16, 37.09], [5.62, 2.78, 36.82], [2.8, 5.6, 36.82], [1.61, 3.97, 36.54], [4.43, 4.41, 36.55], [2.96, 2.82, 34.77], [0.14, 5.56, 34.77], [5.55, 2.43, 34.77], [2.75, 0.33, 34.77], [4.44, 4.42, 32.99], [1.63, 3.95, 32.96], [2.81, 5.6, 32.74], [5.62, 2.77, 32.74], [1.17, 1.14, 32.45], [3.98, 1.6, 32.46], [2.67, 2.75, 30.68], [5.47, 5.61, 30.68], [5.61, 3.11, 30.68], [2.9, 5.28, 30.68], [3.96, 1.6, 28.76], [1.22, 1.2, 28.97], [5.61, 2.79, 28.66], [2.78, 5.58, 28.66], [1.66, 3.9, 28.49], [4.36, 4.35, 28.34]], "relaxed_positions_A": [[5.62, 5.62, 7.24], [2.78, 2.8, 6.7], [2.8, 2.81, 9.47], [5.62, 2.8, 9.61], [2.79, 0.0, 9.6], [0.0, 0.0, 12.4], [2.81, 2.81, 12.4], [2.81, 2.81, 15.21], [0.0, 2.81, 15.21], [2.81, 0.0, 15.21], [0.0, 0.0, 18.02], [2.81, 2.81, 18.02], [2.81, 2.81, 20.83], [0.0, 2.81, 20.83], [2.81, 0.0, 20.83], [5.6, 5.55, 23.43], [2.88, 2.94, 23.64], [2.92, 2.95, 26.6], [0.09, 2.49, 26.06], [2.66, 0.08, 26.03], [2.64, 2.85, 46.9], [5.45, 5.52, 46.9], [0.06, 3.02, 47.04], [2.87, 5.35, 47.04], [3.92, 1.66, 45.19], [1.1, 1.08, 45.19], [5.61, 2.77, 45.0], [2.8, 5.6, 45.0], [1.67, 3.9, 44.75], [4.48, 4.46, 44.76], [2.96, 2.8, 42.93], [0.15, 5.56, 42.93], [5.55, 2.45, 42.95], [2.74, 0.3, 42.95], [4.42, 4.4, 41.17], [1.61, 3.97, 41.18], [2.8, 5.59, 40.9], [5.61, 2.78, 40.9], [1.18, 1.15, 40.63], [3.99, 1.59, 40.62], [2.64, 2.75, 38.85], [5.46, 0.0, 38.85], [0.06, 3.13, 38.85], [2.85, 5.23, 38.85], [3.99, 1.59, 37.09], [1.18, 1.15, 37.07], [5.61, 2.78, 36.8], [2.8, 5.59, 36.8], [1.61, 3.96, 36.52], [4.42, 4.4, 36.53], [2.96, 2.81, 34.75], [0.14, 5.55, 34.75], [5.54, 2.42, 34.75], [2.75, 0.32, 34.76], [4.43, 4.41, 32.98], [1.62, 3.95, 32.96], [2.8, 5.59, 32.72], [5.61, 2.77, 32.71], [1.16, 1.13, 32.44], [3.98, 1.6, 32.46], [2.67, 2.75, 30.66], [5.47, 5.61, 30.64], [5.62, 3.11, 30.67], [2.89, 5.27, 30.67], [3.99, 1.58, 28.79], [1.23, 1.21, 28.96], [5.61, 2.78, 28.64], [2.78, 5.58, 28.65], [1.65, 3.91, 28.48], [4.36, 4.34, 28.34]], "largest_force_eV_per_A": 0.04}, "notes_on_the_results": {"warnings": ["The slab of CsPbCl₃ carries a field, by which its levels are put 0.13 eV higher at the interface than in its middle. The values are less sure for that.", "The comparison with measurements had no search of the whole zone, and took every spin–orbit shift from r²SCAN, so it doesn't test how the edges of CsPbCl₃ are found here."]}, "run_times": ["structure search with the learned potential PET-MAD and D3 (70 atoms): 283 s on 16 vCPUs (AMD EPYC).", "r²SCAN+rVV10 potentials and edges of a bulk crystal in our DFT code, 2 runs (5 to 20 atoms): 5 to 15 s each on 16 vCPUs (AMD EPYC).", "HSE06 band edges of a bulk crystal in our DFT code (5 atoms): 9 s on 16 vCPUs (AMD EPYC).", "HSE06 band edges of a bulk crystal in our DFT code (20 atoms): 12 s on 60 vCPUs (AMD EPYC).", "r²SCAN+rVV10 relaxation of a slab in our DFT code, 7 runs (20 to 70 atoms): 32 to 488 s each on 16 vCPUs (AMD EPYC, Intel Xeon).", "r²SCAN+rVV10 single point of a slab in our DFT code, 7 runs (20 to 70 atoms): 8 to 82 s each on 16 vCPUs (AMD EPYC, Intel Xeon).", "HSE06 band edges of CsPbCl₃, at listed points and over the zone, in our DFT code (5 atoms): 10 s on 16 vCPUs (AMD EPYC).", "HSE06 band edges of CsPbCl₃ over the zone, without and with spin–orbit coupling, each started from r²SCAN, in our DFT code (5 atoms): 109 s on 16 vCPUs (Intel Xeon).", "HSE06 band edges of SrSnO₃, at listed points and over the zone, in our DFT code (20 atoms): 17 s on 16 vCPUs (AMD EPYC)."]}